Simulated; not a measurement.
{"material": "Fm-3m Pd(111) on Fm-3m BaSe(100)", "family": "metals on semiconductors and insulators", "design": {"substrate": "BaSe", "film": "Pd", "fit": 1}, "method": "One abrupt interface between two stoichiometric slabs in vacuum, at 0 K, with the film strained to the substrate. Indices are on the axes of each space group's standard setting. Each crystal was relaxed beforehand in r²SCAN+rVV10 in VASP. The learned potential PET-MAD ranked its faces and endings, and with D3 chose the arrangement, and but for magnetic metals and some other magnets set the film's thinning and inner displacements and each slab's far face, which DFT holds as they are. r²SCAN+rVV10 in our DFT code (PAW, 480 eV, dipole correction) relaxed up to 6 Å on each side of the interface, and the same atoms of each slab alone, for up to three pairs of endings. The values are those of the pair with the highest work of separation less the cost of its two cuts, which is the potential's less what the bare slabs gain in DFT. Band edges are those of the unstrained bulk crystals in HSE06, plus any spin–orbit shift from r²SCAN in VASP, lined up by the atoms' potentials in each slab's middle, and followed to the interface along any field there.", "check_against_measurements": {"summary": "The barriers were compared with published measurements on 249 pairs, whatever face was measured and with a pair's two barriers related by its measured gap, and were 0.45 eV off for electrons and 0.53 for holes (root mean square), with the largest misses on wide gaps. Their differences between two substrates under one metal beat predicting none, though for electrons only narrowly without the gaps of over 5 eV, but those between two metals on one substrate didn't: they were 0.44 eV off against 0.38, though 70% of those measured at 0.2 eV or more had the right sign. The works were compared with those of 62 pairs, mostly from liquid drops on ceramics or glass and then raised by 28% (the median by which the solid metals' calculated surface energies exceed their liquids' measured surface tensions), and were 0.76 J/m² too high on average, most of all on nitrides, SiC and diamond, and their differences were worse than predicting none (1.04 against 0.54 J/m²). The dipole is unchecked. Where two metals' barriers were calculated to differ by 0.65 eV or more, the measured difference was typically a third of that, so a ranking of metals is the calculation's, and may not hold in real contacts. The 25 electron barriers that were calculated at 0.6 eV or less, with 1.5 eV or more for holes, were 0.5 eV too low on average. About a fifth of the library was added after this comparison: most of its magnets, ordered alloys and semimetals, every crystal of over 24 atoms, and those with Pr, Nd or a noble gas. Eleven electron barriers with those metals, seven of them Cr's, were then 0.77 eV off, or 0.43 without Cr on BN, which was 2.2 eV too low. Three more were stopped unfinished.", "properties": {"electron barrier": {"bar": "missed, with an error in a change of substrate of 0.63 eV, against a bar of 0.40 and 1.31 for predicting no change", "least_change_taken_as_resolved": "0.65 eV"}, "hole barrier": {"bar": "missed, with an error in a change of substrate of 0.80 eV, against a bar of 0.40 and 1.71 for predicting no change", "least_change_taken_as_resolved": "0.8 eV"}}, "failed": {"a barrier's change between two metals on one substrate": "an error of 0.44 eV, against a bar of 0.40 and 0.38 for predicting no change", "work of separation": "an error in a change of 1.04 J/m², against a bar of 0.45 and 0.54 for predicting no change"}}, "known_limit": "Against measurements of liquid metals on crystals with a gap, this method's works of separation did worse than predicting no change. They are those of ideal, clean faces, and can be many times the measured ones, above all on diamond, SiC and nitrides. Our DFT code often warns that a k-mesh, which is shifted off Γ, lacks the crystal's symmetry. For 107 bulk crystals with that warning, the HSE06 gaps were within 0.1 eV of VASP's. Its effect on the slabs is untested.", "warnings": ["Nothing tests how far the two crystals would react in time, or whether this interface could be grown. Other faces, endings or oxygen contents can give very different values."], "substrate": {"formula": "BaSe", "space_group": "Fm-3m", "lattice_lengths_A": [6.609, 6.609, 6.609], "face": "(100)", "cells_in_the_ending": 1, "outer_planes_before_relaxing": "BaSe, BaSe at 3.3 Å", "on_the_relaxed_bare_face": "each element's outermost atom lies at a depth of 0.0 Å for Se and 0.0 Å for Ba", "hse06_gap_eV": 2.67, "r2scan_rvv10_gap_without_spin_orbit_coupling_eV": 2.31, "spin_orbit_coupling_included": true, "bare_ionisation_energy_eV": 4.77, "bare_electron_affinity_eV": 2.1}, "film": {"formula": "Pd", "space_group": "Fm-3m", "lattice_lengths_A": [3.897, 3.897, 3.897], "face": "(111)", "cells_in_the_ending": 1, "outer_planes_before_relaxing": "Pd, Pd at 2.3 Å", "note": "The lattice lengths are the unstrained crystal's, and the bare levels the strained film's.", "bare_work_function_eV": 5.32}, "fit": "10 cells of Pd(111) on 3 of BaSe(100), with [1-21] along [011], in 65.5 Å² and 96 atoms; the film is strained by +1.8% and −2.1% in the plane and +0.4% along its normal", "values": {"electron_barrier_eV": 1.02, "hole_barrier_eV": 1.64, "work_of_separation_J_per_m2": 1.45, "shortest_distance_across_A": 2.5, "interface_dipole_eV": 2.19}, "standard_errors": {}, "definitions": {"electron_barrier_eV": "The substrate's conduction edge less the Fermi level.", "hole_barrier_eV": "The Fermi level less the substrate's valence edge.", "work_of_separation_J_per_m2": "The energy to part the interface into two relaxed slabs, with the film still strained.", "shortest_distance_across_A": "The shortest distance between an atom of the substrate and one of the film.", "interface_dipole_eV": "How far joining raises the film's levels against the substrate's, from where a common vacuum level puts them."}, "search": ["the learned potential PET-MAD, with D3's dispersion, relaxed 32 placings, and has a work of separation of 1.45 J/m² for this one", "BaSe ends, before relaxing and in one cell of its face, in BaSe, BaSe at 3.3 Å"], "other_endings": [], "bonding": "shortest distance across 2.50 Å (Pd–Se, the film's atom first); contacts within 1.17 times their covalent radii and 0.7 Å of both atoms' shortest: Pd–Se 6.1 per nm² at 2.50–2.64 Å, Pd–Ba 12.2 per nm² at 2.84–3.58 Å", "structure": {"cell_A": [[4.673, 0.0, 0.0], [0.0, 14.02, 0.0], [0.0, 0.0, 44.8]], "symbols": "Ba Se Ba Se Ba Se Ba Se Ba Se Ba Se Ba Se Ba Se Ba Se Ba Se Ba Se Ba Se Ba Se Ba Se Ba Se Ba Se Ba Se Ba Se Pd Pd Pd Pd Pd Pd Pd Pd Pd Pd Pd Pd Pd Pd Pd Pd Pd Pd Pd Pd Pd Pd Pd Pd Pd Pd Pd Pd Pd Pd Pd Pd Pd Pd Pd Pd Pd Pd Pd Pd Pd Pd Pd Pd Pd Pd Pd Pd Pd Pd Pd Pd Pd Pd Pd Pd Pd Pd Pd Pd", "substrate_atoms": 36, "positions_from_the_learned_potential_A": [[2.34, 2.34, 7.29], [0.0, 0.01, 7.27], [0.0, 0.01, 10.52], [2.34, 2.34, 10.53], [2.34, 2.34, 13.84], [0.0, 0.0, 13.84], [0.0, 0.0, 17.15], [2.34, 2.34, 17.15], [2.34, 2.34, 20.46], [0.01, 14.0, 20.41], [0.01, 0.03, 23.71], [2.35, 2.33, 23.69], [2.34, 7.01, 7.29], [0.0, 4.68, 7.27], [0.0, 4.68, 10.52], [2.34, 7.02, 10.53], [2.34, 7.01, 13.84], [-0.0, 4.67, 13.84], [-0.0, 4.67, 17.15], [2.34, 7.01, 17.15], [2.34, 7.0, 20.46], [0.01, 4.67, 20.4], [0.0, 4.67, 23.72], [2.35, 7.01, 23.69], [2.34, 11.69, 7.29], [0.0, 9.35, 7.27], [0.0, 9.35, 10.52], [2.34, 11.69, 10.53], [2.34, 11.68, 13.84], [-0.0, 9.35, 13.84], [-0.0, 9.35, 17.15], [2.34, 11.68, 17.15], [2.35, 11.68, 20.49], [0.01, 9.37, 20.41], [0.01, 9.3, 23.71], [2.36, 11.68, 24.0], [3.45, 6.07, 37.53], [4.17, 4.67, 35.27], [0.22, 3.27, 33.05], [3.27, 6.07, 30.83], [3.96, 4.67, 28.62], [2.28, 4.67, 26.31], [3.45, 8.88, 37.53], [4.17, 7.47, 35.27], [0.22, 6.07, 33.05], [3.26, 8.88, 30.82], [3.95, 7.47, 28.63], [2.27, 7.45, 26.12], [1.11, 7.47, 37.53], [1.84, 6.07, 35.27], [2.56, 4.67, 33.05], [0.94, 7.48, 30.8], [1.63, 6.09, 28.56], [4.62, 6.08, 26.39], [3.45, 11.68, 37.53], [4.17, 10.28, 35.27], [0.22, 8.87, 33.05], [3.26, 11.68, 30.82], [3.95, 10.3, 28.6], [2.26, 10.27, 26.17], [1.11, 10.28, 37.53], [1.84, 8.88, 35.27], [2.56, 7.47, 33.05], [0.93, 10.27, 30.8], [1.68, 8.88, 28.48], [4.59, 8.85, 26.47], [3.45, 0.46, 37.53], [4.17, 13.08, 35.27], [0.22, 11.68, 33.05], [3.26, 0.46, 30.82], [3.95, 13.06, 28.61], [2.26, 13.1, 26.17], [1.11, 13.08, 37.53], [1.84, 11.68, 35.27], [2.56, 10.28, 33.05], [0.93, 13.08, 30.8], [1.61, 11.68, 28.53], [4.61, 11.68, 26.32], [3.45, 3.27, 37.53], [4.17, 1.87, 35.27], [0.22, 0.46, 33.05], [3.26, 3.27, 30.83], [3.95, 1.88, 28.63], [2.27, 1.9, 26.12], [1.11, 1.87, 37.53], [1.84, 0.46, 35.27], [2.56, 13.08, 33.05], [0.94, 1.85, 30.8], [1.67, 0.46, 28.49], [4.59, 0.49, 26.47], [1.11, 4.67, 37.53], [1.84, 3.27, 35.27], [2.56, 1.86, 33.05], [0.93, 4.67, 30.82], [1.63, 3.25, 28.56], [4.61, 3.26, 26.39]], "relaxed_positions_A": [[2.34, 2.34, 7.29], [0.0, 0.01, 7.27], [0.0, 0.01, 10.52], [2.34, 2.34, 10.53], [2.34, 2.34, 13.84], [0.0, 0.0, 13.84], [0.0, 0.0, 17.15], [2.34, 2.34, 17.15], [2.35, 2.34, 20.44], [0.01, 14.0, 20.42], [0.03, 0.01, 23.7], [2.36, 2.33, 23.69], [2.34, 7.01, 7.29], [0.0, 4.68, 7.27], [0.0, 4.68, 10.52], [2.34, 7.02, 10.53], [2.34, 7.01, 13.84], [0.0, 4.67, 13.84], [0.0, 4.67, 17.15], [2.34, 7.01, 17.15], [2.35, 7.0, 20.44], [0.01, 4.67, 20.4], [0.02, 4.67, 23.7], [2.36, 7.01, 23.69], [2.34, 11.69, 7.29], [0.0, 9.35, 7.27], [0.0, 9.35, 10.52], [2.34, 11.69, 10.53], [2.34, 11.68, 13.84], [0.0, 9.35, 13.84], [0.0, 9.35, 17.15], [2.34, 11.68, 17.15], [2.35, 11.68, 20.47], [0.01, 9.37, 20.42], [0.03, 9.33, 23.7], [2.37, 11.68, 24.0], [3.39, 6.07, 37.56], [4.11, 4.67, 35.3], [0.16, 3.27, 33.08], [3.23, 6.07, 30.85], [3.94, 4.67, 28.64], [2.28, 4.67, 26.35], [3.39, 8.88, 37.56], [4.11, 7.48, 35.3], [0.16, 6.07, 33.08], [3.22, 8.88, 30.84], [3.93, 7.46, 28.66], [2.29, 7.45, 26.15], [1.05, 7.48, 37.56], [1.77, 6.07, 35.3], [2.49, 4.67, 33.08], [0.9, 7.49, 30.84], [1.62, 6.09, 28.59], [4.63, 6.08, 26.41], [3.39, 11.68, 37.56], [4.11, 10.28, 35.3], [0.16, 8.88, 33.08], [3.23, 11.68, 30.84], [3.94, 10.3, 28.63], [2.28, 10.27, 26.22], [1.05, 10.28, 37.56], [1.77, 8.88, 35.3], [2.49, 7.47, 33.08], [0.9, 10.28, 30.83], [1.66, 8.88, 28.53], [4.61, 8.85, 26.5], [3.39, 0.47, 37.56], [4.11, 13.08, 35.3], [0.16, 11.68, 33.08], [3.22, 0.46, 30.84], [3.94, 13.06, 28.63], [2.28, 13.09, 26.22], [1.05, 13.08, 37.56], [1.77, 11.68, 35.3], [2.49, 10.28, 33.08], [0.9, 13.08, 30.83], [1.61, 11.68, 28.57], [4.63, 11.68, 26.34], [3.39, 3.27, 37.56], [4.11, 1.87, 35.3], [0.16, 0.46, 33.08], [3.23, 3.27, 30.85], [3.93, 1.88, 28.66], [2.29, 1.9, 26.15], [1.05, 1.87, 37.56], [1.77, 0.47, 35.3], [2.49, 13.08, 33.08], [0.9, 1.86, 30.83], [1.66, 0.47, 28.54], [4.61, 0.5, 26.5], [1.05, 4.67, 37.56], [1.77, 3.27, 35.3], [2.49, 1.87, 33.08], [0.9, 4.67, 30.85], [1.62, 3.25, 28.59], [4.63, 3.26, 26.41]], "largest_force_eV_per_A": 0.011}, "run_times": ["structure search with the learned potential PET-MAD and D3 (96 atoms): 165 s on 16 vCPUs (AMD EPYC).", "r²SCAN+rVV10 potentials and edges of a bulk crystal in our DFT code (2 atoms): 7 s on 16 vCPUs (Intel Xeon).", "HSE06 band edges of a bulk crystal in our DFT code (2 atoms): 6 s on 16 vCPUs (AMD EPYC).", "r²SCAN+rVV10 relaxation of a slab in our DFT code, 3 runs (36 to 96 atoms): 25 to 469 s each on 16 vCPUs (AMD EPYC, Intel Xeon).", "r²SCAN+rVV10 single point of a slab in our DFT code, 3 runs (36 to 96 atoms): 41 to 433 s each on 16 vCPUs (AMD EPYC, Intel Xeon)."]}